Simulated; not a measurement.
{"series": "Paramagnetic pairs with an interstitial O in silicon, at the charge 0", "what_changes": "its partner (a small v is a vacancy)", "about": "These values are gathered from the members' own records, and the series may have further members that aren't given here. A pair of members is compared in the methods that have both. The methods disagree on it if two put it in opposite orders, each by more than any stated margin, and it's otherwise too close to tell if one is within that margin. Signs are counted likewise. A percentage is null where the mean size is within the margin. Agreement between methods doesn't show that they're right.", "quantities": [{"quantity": "the principal hyperfine coupling of ²⁹Si, for the shell and along the axis where it's largest in HSE06, in MHz", "methods_and_checks": ["These are calculated by DFT in VASP, in HSE06, a dielectric-dependent PBE0, r²SCAN and PBEsol, all at HSE06's static structure, with no spin–orbit coupling. Even in the hybrids, a small isotropic part can be off by tens of per cent or more for that reason, as each record's tests on radicals show. Each cell has one k-point. For the same spin density a coupling goes as 1/S. Against measured couplings, HSE06's median error in size was 7% for nuclei other than transition-metal guests' own, which passed our check, and 39% for those, which missed it: d³ and d⁵ ions were too small, and the d⁷ and d⁸ ions of Co, Ni and Cu too large."], "members": [{"member": "Al_Si, S = 1/2", "note": "its one k-point may be rough; never the lowest charge; its spin is spread widely. In PBEsol this coupling differs between the one k-point and a mesh by 33% of the larger.", "HSE06": -122.0, "DD-PBE0": -84.8, "r²SCAN": -102.0, "PBEsol": -57.5}, {"member": "Au_Si, S = 1/2", "HSE06": -134.0, "DD-PBE0": -115.0, "r²SCAN": -129.0, "PBEsol": -97.6}, {"member": "F_i, S = 1/2", "note": "never the lowest charge. In PBEsol this coupling differs between the one k-point and a mesh by 13% of the larger.", "HSE06": -222.0, "DD-PBE0": -190.0, "r²SCAN": -249.0, "PBEsol": -158.0}, {"member": "H_i, S = 1/2", "note": "never the lowest charge; its spin is spread widely", "HSE06": -126.0, "DD-PBE0": -104.0, "r²SCAN": -140.0, "PBEsol": -82.7}, {"member": "In_Si, S = 1/2", "note": "In PBEsol this coupling differs between the one k-point and a mesh by 16% of the larger.", "HSE06": -190.0, "DD-PBE0": -160.0, "r²SCAN": -189.0, "PBEsol": -121.0}, {"member": "N_Si, S = 1/2", "note": "In PBEsol this coupling differs between the one k-point and a mesh by 13% of the larger.", "HSE06": -369.0, "DD-PBE0": -320.0, "r²SCAN": -398.0, "PBEsol": -260.0}, {"member": "N_i, S = 1/2", "note": "never the lowest charge. In PBEsol this coupling differs between the one k-point and a mesh by 13% of the larger.", "HSE06": -284.0, "DD-PBE0": -246.0, "r²SCAN": -313.0, "PBEsol": -203.0}], "agreement": {"margin": 1.0, "all methods": {"on_each_member's_sign": {"agree": 7, "disagree": 0}, "on_each_pair's_order": {"agree": 20, "disagree": 1}}, "DD-PBE0 against HSE06": {"on_each_member's_sign": {"agree": 7, "disagree": 0}, "on_each_pair's_order": {"agree": 21, "disagree": 0}, "mean_difference": 32.5, "mean_absolute_difference_as_percent_of_the_mean_size": 15.7, "mean_absolute_difference_in_changes_between_members_as_percent_of_their_mean_size": 11.3}, "r²SCAN against HSE06": {"on_each_member's_sign": {"agree": 7, "disagree": 0}, "on_each_pair's_order": {"agree": 20, "disagree": 1}, "mean_difference": -10.4, "mean_absolute_difference_as_percent_of_the_mean_size": 8.6, "mean_absolute_difference_in_changes_between_members_as_percent_of_their_mean_size": 21.2}, "PBEsol against HSE06": {"on_each_member's_sign": {"agree": 7, "disagree": 0}, "on_each_pair's_order": {"agree": 21, "disagree": 0}, "mean_difference": 66.7, "mean_absolute_difference_as_percent_of_the_mean_size": 32.3, "mean_absolute_difference_in_changes_between_members_as_percent_of_their_mean_size": 26.0}}}]}